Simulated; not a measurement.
{"property": "nucleation of a metal on a surface: a small cluster, flat against heaped", "metal": "Nb", "atoms": 5, "substrate": "W(110)", "series": ["Nb clusters on W(110), by the number of atoms", "Clusters of 5 atoms on W(110), by the metal", "Clusters of 5 Nb atoms, by the substrate"], "slab": "The slab was cut from the bulk crystal, and its lowest 48 atoms are held. Its cell has 96 atoms.", "method": "Plane-wave PAW DFT, with a dipole correction, a 3×3 k-mesh and 0.15 eV of Gaussian smearing, from which the energies are extrapolated to none. r²SCAN+rVV10 (cutoff 450 eV) chose the structures. RPBE (420 eV) and PBEsol (420 eV) relaxed those again wherever they give a value, with no wider search. Each of these has its own lattice constant. In the DFT code each final energy had a search for lower electronic states with collinear spins, which doesn't try every magnetic order. There is no spin–orbit, zero-point or thermal term, and no vibrations were calculated. The free atom is in each method's lowest state, which needn't be the real atom's.", "search": "The learned potentials PET-MAD-S v1.6.0 and PET-OMat-S v1.0.0 (with D3) relaxed 200 random, grown and altered starts, and any that split or came within 4.3 Å of its periodic image was dropped. r²SCAN+rVV10 at 450 eV on a 2×2 k-mesh shifted off Γ began to relax 13 of their low structures, and went on with 4, of which 3 had the full settings. A potential also chose some of the relaxations' steps, but every structure here ends on DFT's own forces (at most 0.06 eV/Å, or 0.08 in the other relaxed methods).", "definitions": "A cluster is heaped if an atom sits on top of others, or stands over 1.2 Å above one and clearly further from the slab, so an upright one counts. Any other is called flat, and can be tilted, puckered or even three-dimensional. Either may be a saddle. One under which a bond of the slab has parted counts apart, as reacted. Reactions, alloying and defects weren't searched for. But for their difference, the energies are of the lower of flat and heaped, and a positive binding is a gain.", "known_errors": "This method missed our own marks against measurements. In r²SCAN+rVV10, dimers' binding on metals had a median error of 47% (0.09 eV; always guessing the measured median gives 34%), too strong in 6 of 14, with the right sign in 10 of 11 changes over 0.1 eV. Lone atoms' binding, nearly all on metals, had a median error of 26% (0.53 eV; always guessing the measured median gives 15%), too strong in 21 of 26, with the right sign in 48 of 62 changes over 0.1 eV. Whether the flat cluster of six is the lower gave the observed wetting in 50 of 59 pairs, and wrongly said 'wets' in 9 and 'does not wet' in 0, while guessing that metals alone are wetted gets 50. No nitride, silica or passivated face was among these. A search of twice the effort from another seed, on 25 random pairs of this sort, ended over 0.1 eV lower for 8 of 129 structures and as much higher for 1 (by at most 1.2 eV, or 11% of that one's binding against free atoms). It found 6 forms that the first hadn't, and missed 3. With a denser mesh (and a metal one layer thicker) or a wider sheet, the binding per atom of 12 clusters of four against free atoms moved by at most 0.09 eV (2%). Heaped less flat moved by at most 0.11 eV (10% of its mean size), but for one case whose new search missed the lowest heap, by 2.0 eV.", "doubts": ["Some of these results are doubtful; see the notes after them."], "energies_eV": {"heaped less flat, for the whole cluster (positive if flat is lower)": {"r²SCAN+rVV10": 1.31, "RPBE": 1.22, "PBEsol": 1.33}, "binding per atom, against lone adatoms": {"r²SCAN+rVV10": 0.42, "RPBE": 0.38, "PBEsol": 0.51}, "binding of the last atom, against a lone adatom": {"r²SCAN+rVV10": 0.44, "RPBE": 0.34, "PBEsol": 0.49}, "energy per atom over the bulk metal": {"r²SCAN+rVV10": 0.02, "RPBE": 0.02, "PBEsol": 0.11}, "binding per atom, against free atoms": {"r²SCAN+rVV10": 6.74, "RPBE": 6.37, "PBEsol": 7.59}, "binding against two clusters, of 3 and 2 atoms": {"r²SCAN+rVV10": 0.66, "RPBE": 0.59, "PBEsol": 0.85}}, "agreement_on_the_sign": {"heaped less flat, for the whole cluster (positive if flat is lower)": "all 3 methods agree", "binding per atom, against lone adatoms": "all 3 methods agree"}, "structures_in_r²SCAN+rVV10": {"surface_cell_ang": [[10.95, -7.74], [7.3, 10.33]], "flat": {"shape": "planar", "raised_atoms": 0, "distances_between_neighbours_ang": [2.72, 2.73, 2.74, 2.83, 2.84, 3.03, 3.17], "each_atom's_nearest_in_the_slab_ang": ["W 2.58, W 2.62", "W 2.67, W 2.69", "W 2.56, W 2.62, W 2.88", "W 2.63, W 2.64", "W 2.60, W 2.67"], "heights_over_the_clean_slab's_highest_atom_but_H_ang": [2.13, 2.2, 2.04, 2.12, 2.14], "largest_move_of_a_slab_atom_but_H_ang": 0.09, "bader_charge_e": 1.25, "atoms'_Hirshfeld_moments_muB": [0.1, 0.1, 0.0, 0.2, 0.2], "moment_of_the_cell_muB": 0.7, "work_function_eV": 3.81, "binding_within_the_cluster_lifted_off_and_frozen_eV": 11.36, "binding_of_that_frozen_cluster_to_the_slab_eV": 22.35, "distance_to_its_periodic_image_ang": 8.3, "atoms_from_its_middle_ang": ["Nb -1.83 2.09 0.00", "Nb -0.94 -0.48 0.08", "Nb 0.09 -3.10 -0.09", "Nb 0.89 2.10 0.00", "Nb 1.79 -0.60 0.01"], "nearest_slab_atoms_ang": ["W 0.90 -1.78 -2.12", "W -0.94 3.38 -2.05", "W -2.79 0.77 -2.05", "W -0.96 -4.39 -2.12", "W -0.03 0.79 -2.09", "W 1.80 3.38 -2.13", "W 2.73 0.79 -2.07", "W -1.87 -1.82 -2.07", "W 1.77 -4.37 -2.04", "W 3.66 -1.80 -2.08", "W -3.71 3.37 -2.08"]}, "heaped": {"shape": "three-dimensional", "raised_atoms": 1, "distances_between_neighbours_ang": [2.4, 2.41, 2.63, 2.63, 3.14, 3.14, 3.14, 3.14], "each_atom's_nearest_in_the_slab_ang": ["W 2.47, W 2.82", "W 2.47, W 2.82", "W 2.62, W 2.62, W 2.97", "W 2.62, W 2.62, W 2.97", "W 3.14"], "heights_over_the_clean_slab's_highest_atom_but_H_ang": [2.1, 2.1, 2.17, 2.17, 3.33], "largest_move_of_a_slab_atom_but_H_ang": 0.18, "bader_charge_e": 1.31, "atoms'_Hirshfeld_moments_muB": [0.0, 0.0, 0.0, 0.0, 0.0], "moment_of_the_cell_muB": 0.0, "work_function_eV": 3.84, "binding_within_the_cluster_lifted_off_and_frozen_eV": 12.73, "binding_of_that_frozen_cluster_to_the_slab_eV": 19.67, "distance_to_its_periodic_image_ang": 8.5, "atoms_from_its_middle_ang": ["Nb 1.19 1.69 -0.27", "Nb -1.19 -1.69 -0.27", "Nb -1.92 1.36 -0.20", "Nb 1.92 -1.36 -0.20", "Nb 0.00 0.00 0.95"], "nearest_slab_atoms_ang": ["W -1.87 -2.64 -2.45", "W 1.87 2.64 -2.45", "W 2.75 0.02 -2.27", "W 0.89 -2.60 -2.27", "W -0.89 2.60 -2.27", "W -2.75 -0.02 -2.27", "W 0.00 0.00 -2.19", "W 3.65 -2.58 -2.30", "W -3.65 2.58 -2.30"]}}, "lone_adatom": {"binding_against_the_free_atom_eV": {"r²SCAN+rVV10": 6.33, "RPBE": 5.99, "PBEsol": 7.08}, "in_r²SCAN+rVV10": {"each_atom's_nearest_in_the_slab_ang": ["W 2.53, W 2.53, W 2.85, W 2.87"], "heights_over_the_clean_slab's_highest_atom_but_H_ang": [1.94], "largest_move_of_a_slab_atom_but_H_ang": 0.11, "bader_charge_e": 0.41, "atoms'_Hirshfeld_moments_muB": [0.0], "moment_of_the_cell_muB": 0.0, "work_function_eV": 4.53}}, "free_atom's_unpaired_electrons": {"r²SCAN+rVV10": 5.0, "RPBE": 5.0, "PBEsol": 5.0}, "bulk_metal_cohesive_energy_eV": {"r²SCAN+rVV10": 6.76, "RPBE": 6.39, "PBEsol": 7.7}, "clean_slab_in_r²SCAN+rVV10": {"work_function_eV": 4.98}, "other_runs": "Those of the lone adatom, the clean slab and the other references are in this pair's record of two atoms, and each smaller cluster's in its own.", "notes_on_the_results": {"doubts": ["The program questioned the state or energy of the free atom in PBEsol (fractionally_occupied_shell)."]}, "run_times": ["search for a cluster's structures on the learned potential PET-MAD-S v1.6.0 (101 atoms): 285 s on 8 vCPUs (Intel Xeon).", "search for a cluster's structures on the learned potential PET-OMat-S v1.0.0 (101 atoms): 439 s on 8 vCPUs (AMD EPYC).", "r²SCAN+rVV10 points of a first look at a cluster (first steps chosen on PET-MAD-S v1.6.0, corrected to them), in the DFT code, 8 runs (101 atoms): 167 to 415 s each on 8 vCPUs (AMD EPYC, AMD EPYC 9755, Intel Xeon).", "r²SCAN+rVV10 points of a first look at a cluster (first steps chosen on PET-OMat-S v1.0.0, corrected to them), in the DFT code, 5 runs (101 atoms): 171 to 424 s each on 8 vCPUs (AMD EPYC, AMD EPYC 9755, Intel Xeon).", "r²SCAN+rVV10 points that relax a cluster, with the search for lower states (first steps chosen on PET-OMat-S v1.0.0, corrected to them), in the DFT code, 2 runs (101 atoms): 1,495 to 2,856 s each on 32 vCPUs (AMD EPYC 9755).", "r²SCAN+rVV10 points that relax a cluster, with the search for lower states (first steps chosen on PET-MAD-S v1.6.0, corrected to them), in the DFT code (101 atoms): 1,930 s on 32 vCPUs (AMD EPYC 9755).", "RPBE points that relax a cluster, with the search for lower states (first steps chosen on PET-OMat-S v1.0.0, corrected to them), in the DFT code, 2 runs (101 atoms): 599 to 852 s each on 32 vCPUs (AMD EPYC, AMD EPYC 9755).", "PBEsol points that relax a cluster, with the search for lower states (first steps chosen on PET-OMat-S v1.0.0, corrected to them), in the DFT code, 2 runs (101 atoms): 348 to 983 s each on 32 vCPUs (AMD EPYC, AMD EPYC 9755).", "r²SCAN+rVV10 single points of a cluster lifted off its slab, with the search for lower states, in the DFT code, 2 runs (5 atoms): 460 to 1,627 s each on 8 vCPUs (AMD EPYC 9755, Intel Xeon)."]}